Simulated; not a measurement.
{"property": "local vibrational modes of a defect", "host": "β-Ga₂O₃", "formula": "Ga2O3", "defect": "N on a site of O paired with N on a site of O", "symbol": "N_O–N_O", "charge": "+2", "space_group_of_the_host": "C2/m", "series": ["Local modes of N on a site of O paired with another defect, in β-Ga₂O₃", "Local modes of N_O–N_O in β-Ga₂O₃, by charge", "Local modes of N_O–N_O(+2) across hosts"], "method": "Every value is calculated by DFT, and not measured, in the plane-wave PAW program VASP 6.6.1, and is in the meta-GGA r²SCAN unless it's under another method's name. The cell has 80 sites, on the lattice of r²SCAN in our DFT code, with one mean-value k-point, a cutoff of 500 eV and the PAW files Ga_d_GW, N_GW_new and O_GW_new. Its charge has a uniform background, and its forces no correction for that. Each run began with a rough one in PBEsol, from neutral atoms, whose mismatch in charge can set off a BRMIX warning there. The form and spin that it starts from were the lowest at this charge in HSE06, in a search of many sites, shapes and spins in our DFT code, on an earlier build, in which this charge is stable for some Fermi levels. That leaves out states whose carrier spreads into the host's bands. Such a search misses a lower form in about 4% of cases. r²SCAN relaxed that start, and moved each light atom (N#2 and N#1) by ±0.02 Å along three axes. The other force constants began as the perfect supercell's in r²SCAN, with guessed springs for new bonds. Those that a local mode needs were then calculated, by further moves along it, until at least 95% of it lay along calculated moves. That analysis is by our own code. To compare methods, the screened hybrid HSE06 and the GGAs PBEsol and RPBE were each set to relax the defect in that cell, and to move it there along the highest of those modes, up to three (only the highest of a degenerate set), allowing for a small change in their shape. All keep that one lattice. Each method's own would change its values. There is no dispersion term, spin–orbit coupling, temperature or zero-point expansion of the lattice.", "lab_check": "For modes of heavier atoms, r²SCAN passed a check against 45 measured lines in semiconductors, with none in an oxide. It found no mode for one. Its harmonic values of the rest were 2.0% off on average and 9% at worst, and its changes between defects in one host were 8% off, with the right sign in 269 of the 270 that were over 3%. HSE06 was about 2% off, and PBEsol and RPBE 3 to 4% too low. Over both H and heavier atoms, 45 isotope shifts were 4.6% off. Most of the measured lines were read in abstracts, reviews and tables, and no mode in a gap of the host's bands was among them.", "known_error": "In 95 defects in oxides, nitrides and other crystals with wide gaps, a cell of about twice this size changed local modes by 0.5% on average and 2.6% at most, but for one that relaxed otherwise. A 2×2×2 k-mesh changed those of about 120 defects by 0.2% on average and 3% at most. Harder PAW files at 950 eV changed 115 defects' modes by 0.5% on average and 7% at most. Moving every atom changed three defects' by at most 0.2%. A mode near a band's edge can count as local in one cell and not in another, and one can be missed if it's weakly localised, above all in a gap, or if it lies mostly on a displaced neighbour. Under 1,000 cm⁻¹ HSE06's values, which come from its forces, are now and then rough. ", "definitions": "A local mode here lies outside the perfect crystal's phonon bands (over 1% above their top, or in a gap and 2.5% clear of them), and has at least 30% of its kinetic energy on the light atoms and their neighbours. The defect's other atoms may have modes of their own, which are given apart, and only where they were calculated and lie over 2% above the bands. The point group is that of the atoms within about 3 Å of the defect, to 0.05 Å. Modes that it makes degenerate are given as one, at their mean, since the cell's shape and its k-points can split them, and can lower the point group too. Wavenumbers are harmonic unless they're called anharmonic, and are for each element's commonest isotope. Whether a mode shows in infrared absorption or Raman scattering isn't calculated. A light atom's force constants and own wavenumbers are with every other atom held, along its three principal axes, and aren't lines of a spectrum. Its quartiles are those of the wavenumbers among which its kinetic energy along that axis is shared once all atoms move. Inside the host's bands these are rough, since they rest mostly on the perfect crystal's force constants, and are no sharp lines. A small v is a vacancy.", "structure_in_r²SCAN": {"shape": "One N lies 0.99 Å from a 3-fold site of O, with 1 N at 1.24 Å and 2 Ga at 1.99 to 2.17 Å. One N lies 0.99 Å from a 3-fold site of O, with 1 N at 1.24 Å and 2 Ga at 1.99 to 2.17 Å. Those two atoms are 1.24 Å apart.", "point_group": "Ci", "atoms_Å": {"N#1": "0.000 0.000 0.000", "N#2": "1.168 -0.297 -0.296", "Ga#3": "2.284 -0.882 1.239", "Ga#4": "-1.117 0.585 -1.535", "Ga#5": "-0.938 -1.012 1.675", "Ga#6": "2.106 0.716 -1.971"}, "largest_force_left_eV/Å": 0.006}, "electrons_in_r²SCAN": {"net_spin_μB": 0, "least_gap_within_one_spin_at_the_k_point_eV": 1.61, "energies_of_other_net_spins_above_it_unrelaxed_eV": {"2 μB": 0.95}}, "top_of_the_host's_phonon_bands_in_r²SCAN": "809 cm⁻¹, from the force constants of a perfect cell of 170 sites. Those lack the long-range field of the longest longitudinal optical waves, which may lie higher, or in a gap. Without that field a gap among the optical bands can also close, and a mode in it then isn't listed.", "local_modes": [{"r²SCAN_wavenumber_cm⁻¹": 1554, "degeneracy": 1, "lies": "92% above the host's phonon bands", "motion": "It mainly stretches N#1–N#2.", "shares_of_its_kinetic_energy": {"N#1": 0.5, "N#2": 0.5}, "moves_for_a_longest_of_1": {"N#1": "-0.95 0.23 0.20", "N#2": "0.95 -0.23 -0.20"}, "changes_of_bonds_with_those_moves": {"N#1–N#2": 2.0, "N#2–Ga#3": -0.45, "N#2–Ga#6": -0.46, "N#1–Ga#4": -0.45, "N#1–Ga#5": -0.46}, "isotopes_in_r²SCAN": [{"change": "¹⁵N in place of ¹⁴N at N#2 and N#1", "wavenumber_cm⁻¹": 1501, "shift_cm⁻¹": -52.5}], "by_method_cm⁻¹": {"r²SCAN": 1554, "HSE06": 1643, "PBEsol": 1542, "RPBE": 1522}, "methods'_range_as_%_of_their_mean": 7.7}], "light_atoms_in_r²SCAN": [{"atom": "N#2", "neighbours_Å": {"N#1": 1.241, "Ga#3": 1.986, "Ga#6": 2.17}, "principal_axes": [{"axis": "-0.96 0.23 0.17", "force_constant_eV/Å²": 65.5, "own_wavenumber_cm⁻¹": 1128, "quartiles_cm⁻¹": [350, 750, 1550]}, {"axis": "0.09 -0.32 0.94", "force_constant_eV/Å²": 21.0, "own_wavenumber_cm⁻¹": 639, "quartiles_cm⁻¹": [560, 640, 760]}, {"axis": "0.27 0.92 0.29", "force_constant_eV/Å²": 8.69, "own_wavenumber_cm⁻¹": 411, "quartiles_cm⁻¹": [290, 440, 480]}]}, {"atom": "N#1", "neighbours_Å": {"N#2": 1.241, "Ga#4": 1.986, "Ga#5": 2.17}, "principal_axes": [{"axis": "-0.96 0.23 0.17", "force_constant_eV/Å²": 65.5, "own_wavenumber_cm⁻¹": 1128, "quartiles_cm⁻¹": [350, 750, 1550]}, {"axis": "0.09 -0.32 0.94", "force_constant_eV/Å²": 21.0, "own_wavenumber_cm⁻¹": 639, "quartiles_cm⁻¹": [560, 640, 760]}, {"axis": "0.27 0.92 0.29", "force_constant_eV/Å²": 8.69, "own_wavenumber_cm⁻¹": 411, "quartiles_cm⁻¹": [290, 440, 480]}]}], "bonds_by_method_Å": {"N#1–N#2": {"r²SCAN": 1.241, "HSE06": 1.232, "PBEsol": 1.243, "RPBE": 1.249}}, "host_crystal": {"primitive_cell_Å": ["0.0000 3.0398 0.0000", "-1.3888 0.0000 5.6410", "6.1283 -1.5199 0.0022"], "supercell_matrices": {"80 sites": [[-1, 1, -1], [2, 0, -1], [-3, -1, -1]]}}, "run_times": ["r²SCAN relaxation, force constants and local modes, in VASP, in the small cell (80 atoms): 2,302 s on 16 vCPUs (Intel Xeon).", "HSE06 relaxation and displacements, in VASP, in the small cell (80 atoms): 3,797 s on 32 vCPUs (AMD EPYC).", "PBEsol relaxation and displacements, in VASP, in the small cell (80 atoms): 1,049 s on 16 vCPUs (AMD EPYC).", "RPBE relaxation and displacements, in VASP, in the small cell (80 atoms): 523 s on 16 vCPUs (Intel Xeon).", "r²SCAN single point at another spin, in VASP, in the small cell (80 atoms): 194 s on 16 vCPUs (AMD EPYC)."]}